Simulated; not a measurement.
{"material": "amorphous Ge₃₂Sb₂₀S₄₈", "family": "chalcogenide glasses", "design": {"Ge": 32, "As": 0, "Sb": 20, "Si": 0, "Ga": 0, "chalcogens": {"S": 100}}, "nominal_atomic_percent": {"Ge": 32, "Sb": 20, "S": 48.0}, "method": "One small cell of this glass, which a learned potential quenched from the melt. r²SCAN-D3 in the DFT code relaxed the atoms without spin, in a cell whose volume the potential had set, and HSE06 was run on the result. A gap lies between a cell's highest filled and lowest empty levels at Γ. The gap without tail states leaves about four orbitals per hundred atoms out of each band. The formation energy is from the elements' crystals, with no correction. The quench is many orders of magnitude faster than any real melt's, and the glass has no hydrogen or pores, so a deposited film may be denser or lighter. This composition may crystallise or unmix when it is really melted. In tests r²SCAN-D3 lowered the potential's resting cells by 20 to 75 meV/atom, so the potential's structures are approximate.", "check_against_measurements": "None of these values has been checked against measurements.", "atoms_in_the_cell": {"Ge": 26, "S": 39, "Sb": 16}, "shows_crystalline_order": false, "formation_energy_ev_per_atom": -0.145, "r2scan_gap_ev": 0.934, "r2scan_gap_without_tail_states_ev": 1.605, "hse06_gap_ev": 1.271, "hse06_gap_without_tail_states_ev": 2.019, "relaxation": {"converged": true, "steps": 17, "energy_change_ev": -2.43, "largest_force_left_ev_per_angstrom": 0.047}, "structure_from_the_learned_potential": {"cubic_cell_side_angstrom": 12.943, "positions_angstrom": {"Ge": [[0.425, 1.168, 11.733], [6.752, 5.547, 11.73], [6.068, 1.539, 7.15], [5.321, 0.009, 9.087], [2.266, 8.516, 6.523], [0.065, 6.143, 9.877], [10.793, 0.221, 1.834], [6.128, 4.008, 6.991], [10.721, 4.044, 7.043], [0.86, 1.722, 1.241], [12.657, 8.723, 9.41], [11.779, 11.337, 3.245], [3.783, 6.577, 9.71], [10.581, 4.36, 0.357], [2.346, 8.245, 2.554], [0.485, 4.41, 3.207], [3.925, 12.76, 11.226], [8.349, 6.656, 6.376], [4.327, 3.037, 10.297], [1.468, 8.722, 11.309], [2.018, 12.101, 8.024], [3.982, 9.871, 3.606], [9.098, 7.994, 12.761], [6.701, 1.561, 12.428], [0.474, 2.319, 8.434], [7.04, 3.846, 0.628]], "S": [[7.219, 12.044, 9.983], [3.587, 6.57, 1.718], [0.009, 3.855, 6.895], [10.307, 10.949, 4.888], [12.04, 5.932, 2.076], [8.044, 9.676, 7.343], [4.361, 5.257, 11.479], [6.652, 2.584, 10.336], [10.073, 3.713, 9.173], [10.576, 6.254, 6.732], [4.148, 1.768, 12.397], [5.052, 1.082, 5.18], [8.218, 0.91, 6.593], [1.993, 0.006, 2.218], [2.061, 10.002, 0.188], [1.356, 7.187, 4.535], [1.736, 12.535, 10.566], [9.936, 6.017, 11.798], [5.366, 8.801, 5.042], [1.05, 6.599, 11.953], [7.669, 4.396, 5.273], [11.966, 2.043, 2.589], [0.614, 3.097, 10.54], [12.279, 9.405, 2.211], [8.64, 0.508, 2.455], [11.25, 11.014, 11.977], [5.371, 3.73, 2.133], [2.412, 10.678, 5.081], [5.488, 6.991, 8.324], [11.96, 0.628, 8.229], [0.192, 9.215, 7.286], [4.267, 11.284, 8.008], [2.071, 5.741, 8.623], [1.771, 3.751, 1.372], [6.773, 7.523, 12.76], [8.804, 4.415, 1.874], [8.973, 8.719, 10.377], [2.547, 1.584, 7.748], [3.447, 8.693, 10.227]], "Sb": [[3.958, 5.064, 5.758], [8.633, 9.629, 3.711], [5.119, 11.92, 2.217], [10.757, 0.461, 12.016], [7.884, 11.332, 1.474], [11.864, 7.632, 3.913], [4.435, 10.54, 12.731], [9.415, 2.591, 5.183], [6.728, 9.678, 9.429], [2.986, 2.385, 5.227], [10.611, 10.459, 9.677], [5.365, 5.887, 3.282], [9.74, 1.281, 9.158], [7.416, 5.521, 8.869], [0.925, 12.647, 4.41], [6.703, 10.805, 5.597]]}}, "structure_relaxed_by_dft": {"cubic_cell_side_angstrom": 12.943, "positions_angstrom": {"Ge": [[0.893, 1.171, 12.106], [7.189, 5.486, 11.821], [6.168, 1.459, 7.241], [5.584, 12.823, 9.083], [1.98, 8.549, 6.352], [12.926, 6.258, 9.976], [10.66, 0.306, 1.841], [6.082, 3.914, 7.173], [10.858, 3.826, 6.952], [0.681, 2.097, 1.653], [12.743, 8.792, 9.352], [11.643, 11.335, 3.14], [3.757, 6.688, 9.7], [10.475, 4.451, 0.666], [2.144, 7.991, 2.093], [12.926, 4.737, 3.779], [4.023, 12.857, 10.995], [8.367, 6.441, 6.244], [4.752, 3.302, 10.135], [1.508, 9.038, 11.196], [2.338, 12.088, 7.81], [3.688, 9.777, 3.208], [9.114, 8.064, 12.575], [6.618, 1.444, 12.476], [0.592, 2.22, 8.617], [7.002, 3.61, 0.891]], "S": [[7.45, 11.947, 10.003], [3.802, 6.461, 1.842], [0.17, 3.718, 7.0], [10.155, 10.86, 4.733], [11.895, 6.01, 1.936], [7.935, 9.489, 7.183], [4.444, 5.313, 11.359], [7.152, 2.53, 10.513], [10.091, 3.681, 9.062], [10.604, 5.997, 6.428], [4.193, 1.949, 12.066], [5.116, 0.89, 5.334], [8.335, 0.775, 6.854], [1.732, 0.119, 2.306], [2.133, 10.365, 0.044], [1.034, 7.135, 4.314], [2.003, 12.405, 10.13], [9.674, 5.851, 11.854], [5.028, 8.678, 4.71], [0.833, 7.049, 11.982], [7.64, 4.154, 5.425], [11.695, 1.974, 2.998], [0.812, 3.058, 10.641], [12.15, 9.508, 1.953], [8.504, 0.435, 2.45], [11.25, 11.188, 11.971], [5.331, 3.519, 2.325], [2.287, 10.626, 4.906], [5.429, 7.066, 8.213], [12.051, 0.565, 8.374], [0.123, 9.562, 7.234], [4.599, 11.207, 7.879], [2.001, 5.989, 8.607], [1.759, 3.834, 2.638], [6.825, 7.633, 12.402], [8.644, 4.518, 2.103], [9.14, 8.753, 10.152], [2.73, 1.644, 7.809], [3.555, 8.82, 10.227]], "Sb": [[3.934, 4.939, 5.882], [8.502, 9.426, 3.61], [4.971, 12.022, 2.157], [11.141, 0.695, 12.144], [7.695, 11.261, 1.442], [11.593, 7.838, 3.643], [4.518, 10.72, 12.576], [9.31, 2.35, 5.204], [6.827, 9.591, 9.419], [3.038, 2.237, 5.323], [10.748, 10.595, 9.648], [5.47, 5.731, 3.452], [9.759, 1.273, 9.365], [7.34, 5.63, 8.822], [0.712, 12.557, 4.461], [6.54, 10.503, 5.426]]}}, "run_times": ["a learned potential's quench at 0.5 K/ps in LAMMPS, 4 melts to a run, 4 runs (400 atoms): 4,886 to 8,945 s each on 4 vCPUs (AMD EPYC, Intel Xeon).", "a learned potential's quench of 6 small cells in LAMMPS (81 atoms): 319 s on 4 vCPUs (AMD EPYC).", "r²SCAN-D3 relaxation, 6 runs (79 to 81 atoms): 89 to 298 s each on 16 vCPUs (AMD EPYC, Intel Xeon).", "r²SCAN-D3 single point, 6 runs (79 to 81 atoms): 9 to 14 s each on 16 vCPUs (AMD EPYC).", "HSE06 single point, 6 runs (79 to 81 atoms): 21 to 55 s each on 16 vCPUs (AMD EPYC, Intel Xeon)."]}